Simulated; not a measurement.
{"formula": "GdCrPoO6", "space_group": "P-31c", "property": "magnetic ground state among collinear orders", "method": {"name": "r²SCAN", "program": "dft", "known_error": "On insulators without a U in our tests, it told rightly whether a magnet has a net moment or is an antiferromagnet in 124 of 135, missed measured ordered moments by 0.4 μB on average, and gave an order to 9 of 22 that really have none."}, "notes": ["The moments are spins alone, and a site's is that within a sphere whose radius is about 0.4 of its atom's shortest bond.", "The values with spin–orbit coupling rest on a further run, with no atom moved and the spins started along c. All the others leave it out.", "Nearly all the compounds of Po from which the hull is built are copies of like elements' compounds, so a missing competing phase is likelier than usual."], "caution": "Some of these results are doubtful; see the notes after them.", "structure": {"cell": {"a": 5.271, "c": 9.866}, "sites": [["Gd", "2b", 0, 0, 0], ["Cr", "2c", "1/3", "2/3", 0.25], ["Po", "2d", "2/3", "1/3", 0.25], ["O", "12i", -0.0188, 0.3496, 0.639]], "relaxed_in": "r²SCAN", "starting_structure": "a guess, made by putting other elements into another crystal's structure, with its cell estimated from like compounds, by learned potentials and a fit to DFT's volumes"}, "values": {"magnetic_order": "antiferromagnetic", "kind_of_order_is_decided_in_this_method": true, "net_moment_μB_per_formula_unit": 0.0, "site_moments_μB": {"Gd": [6.87, -6.87], "Cr": [2.12, -2.12], "O": 0.0}, "with_spin_orbit": {"sizes_of_spin_moments_μB": {"Gd": 6.84, "Cr": 2.12}}, "without_it_on_the_same_k_points": {"sizes_of_spin_moments_μB": {"Gd": 6.87, "Cr": 2.12}}, "list_of_orders": [{"order": "the ground state's order (spins opposed in 2/3 of the Cr–Cr pairs at 5.26 Å, 1/3 at 5.81 Å, all of the Gd–Gd pairs at 4.95 Å and half of the Cr–Gd pairs at 3.92 Å)", "energy_meV_per_magnetic_atom": -34}, {"order": "spins opposed in 2/3 of the Cr–Cr pairs at 5.26 Å, 2/3 at 5.81 Å, none of the Gd–Gd pairs at 4.95 Å and 1/3 of the Cr–Gd pairs at 3.92 Å", "energy_meV_per_magnetic_atom": -34}, {"order": "spins opposed in 2/3 of the Cr–Cr pairs at 5.26 Å, 2/3 at 5.81 Å, none of the Gd–Gd pairs at 4.95 Å and 2/3 of the Cr–Gd pairs at 3.92 Å", "energy_meV_per_magnetic_atom": -34}, {"order": "Cr opposed to Gd (spins opposed in none of the Cr–Cr pairs at 5.26 Å, none at 5.81 Å, none of the Gd–Gd pairs at 4.95 Å and all of the Cr–Gd pairs at 3.92 Å)", "energy_meV_per_magnetic_atom": 0}]}, "ground_state": {"method": "r²SCAN", "program": "dft", "energy_above_hull_meV_per_atom": 140}, "notes_on_the_results": {"notes": ["By their coarse meshes of k-points, the list's energies can be several meV off.", "Cr spins are opposed in 2/3 of the Cr–Cr pairs at 5.27 Å and in 1/3 at 5.80 Å. Gd spins are opposed in all of the Gd–Gd pairs at 4.93 Å and in 2/3 at 5.27 Å.", "This is the lowest state found from eight collinear starts. The list's distances and energies, per Gd or Cr atom, are from rougher runs with fewer k-points, on the structure relaxed from parallel spins. With the two compared states relaxed and with the full k-points, this state lies 44 meV per Gd or Cr atom below parallel spins. The list leaves out further states, from +1.1 up.", "By our own fit to the orders' energies, the couplings compete. So a non-collinear order, which this search leaves out, is likely to be lower.", "The ground state's band edges weren't searched for again with spin–orbit coupling, so its gap with that may be too wide.", "Without a U, the gap in r²SCAN of a compound with moments on an open d shell can be several times too narrow."]}}